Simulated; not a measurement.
{"formula": "SrAu10In2", "space_group": "Fmmm", "property": "plasma frequency and Fermi velocity", "method": {"name": "r²SCAN", "program": "The DFT code and BoltzTraP2 26.3.1", "known_error": "In our tests on 28 metals, its plasma frequencies missed the measured ones by 13% in the median and were mostly too high, most of all in the magnets Fe and FeSn, at 1.7 and 2.6 times the measured."}, "notes": ["BoltzTraP2 interpolated the bands from 2835 irreducible k-points. The sums over the Fermi surface are at 300 K, without spin–orbit coupling. The plasma frequency is Drude's, unscreened. All electrons are taken to have one mean free path λ, which isn't calculated. Correlations that make electrons heavier are left out."], "structure": {"cell": {"a": 5.879, "b": 12.657, "c": 14.123}, "sites": [["Sr", "4a", 0, 0, 0], ["Au", "8e", 0.25, 0.25, 0], ["Au", "16m", 0, 0.1092, 0.3918], ["Au", "16m", 0, 0.1732, 0.1681], ["In", "8d", 0.25, 0, 0.25]], "relaxed_in": "r²SCAN", "starting_structure": "a guess, made by putting other elements into a known structure and scaling its cell"}, "values": {"plasma_frequency_eV": 5.02, "rms_fermi_velocity_1e5_m_per_s": 8.33, "resistivity_times_mean_free_path_1e-16_ohm_m2": 17.3, "lowest_plasma_frequency_eV": 4.32, "highest_plasma_frequency_eV": 5.58, "resistivity_times_mean_free_path_along_best_axis_1e-16_ohm_m2": 13.9, "resistivity_times_mean_free_path_along_worst_axis_1e-16_ohm_m2": 22.9}, "ground_state": {"method": "r²SCAN", "program": "dft", "energy_above_hull_meV_per_atom": 62, "magnetic_order": "none"}, "notes_on_the_results": {"notes": ["The plasma frequency is 5.58 eV along a, 5.08 along b and 4.32 along c, with a root mean square of 5.02. On their own k-mesh, these sums have 0.28 states per eV and atom at the Fermi level.", "The resistivity times λ is 13.9 × 10⁻¹⁶ Ω m² along a, 17.2 along b and 22.9 along c, with a harmonic mean of 17.3."]}, "run_times": {"this_property": ["r²SCAN single point with band energies, 13 runs (13 atoms, 240 k-points): from 30 s to 93 s (both of those: bands at 320 k-points) on 16 vCPUs, summing to 13 min.", "BoltzTraP2, band interpolation and Boltzmann transport, 5 runs (13 atoms): from 6 s (5 bands, 69 irreducible k-points) to 55 s (6 bands, 2,835 irreducible k-points) on 4 vCPUs (AMD EPYC), summing to 87 s.", "Together these used 3.5 vCPU-hours."]}}